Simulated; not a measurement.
{"formula": "FrAcF4", "space_group": "P4/mmm", "property": "effective masses", "method": {"name": "r²SCAN without spin–orbit coupling or phonons, as the bare bands' conductivity masses, averaged over each edge's carriers at 300 K", "program": "The DFT code and BoltzTraP2 26.3.1", "known_error": "In our tests against HSE06 with spin–orbit coupling, r²SCAN's mean masses were 8% off for the electrons of 12 semiconductors and 13% off for the holes of nine, which were mostly too light."}, "notes": ["A carrier's mass is the harmonic mean over directions.", "The distance to the next band is the least at one k-point, among the states within 0.1 eV of the edge.", "Spin–orbit coupling on its heavy atoms can change the masses markedly.", "The remaining notes are on the crystal's structure and ground state.", "Nearly all the compounds of Fr from which the hull is built are copies of like elements' compounds, so a missing competing phase is likelier than usual.", "The gap of a halide in r²SCAN is typically 25 to 35% too narrow, by our tests.", "With spin–orbit coupling a gap in r²SCAN is usually too narrow, so it needn't be nearer the real one than the gap without."], "structure": {"cell": {"a": 4.261, "c": 7.183}, "sites": [["Fr", "1a", 0, 0, 0], ["Ac", "1d", 0.5, 0.5, 0.5], ["F", "4i", 0, 0.5, 0.3095]], "relaxed_in": "r²SCAN", "starting_structure": "a guess, made by putting other elements into another crystal's structure, with its cell estimated from like compounds, by learned potentials and a fit to DFT's volumes"}, "values": {"electron_mass_mₑ": 0.48, "electron_masses_by_direction_mₑ": {"in the ab plane": 0.42, "along c": 0.68}, "electron_density_of_states_mass_mₑ": 0.49, "effective_density_of_conduction_states_at_300_K_per_cm3": 8.6e+18, "conduction_bottom_at": "Γ", "distance_to_the_next_conduction_band_eV": 1.72, "hole_mass_mₑ": 2.9, "hole_masses_by_direction_mₑ": {"in the ab plane": 5.8, "along c": 1.4}, "hole_density_of_states_mass_mₑ": 6.4, "effective_density_of_valence_states_at_300_K_per_cm3": 4.1e+20, "valence_top_at": "X", "distance_to_the_next_valence_band_eV": 0.09}, "ground_state": {"method": "r²SCAN", "program": "dft", "energy_above_hull_meV_per_atom": 10, "magnetic_order": "none"}, "run_times": {"this_property": ["r²SCAN single point with band energies, 4 runs (6 atoms, 64 k-points): from 7 s (bands at 20 k-points) to 27 s (bands at 271 k-points) on 4 vCPUs (Intel Xeon), summing to 79 s.", "r²SCAN single point with band energies, 2 runs (6 atoms, 64 k-points, bands at 320 k-points): 12 s each on 16 vCPUs (Intel Xeon).", "BoltzTraP2, band interpolation and Boltzmann transport (6 atoms, 6 bands, 473 irreducible k-points): 21 s on 4 vCPUs (AMD EPYC).", "Together these used 13 vCPU-minutes."]}}